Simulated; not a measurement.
{"series": "Selective deposition: Mo(CO)₆ [hexacarbonylmolybdenum] on a layer of each inhibitor on bare W(110)", "what_changes": "the inhibitor", "about": "These values are gathered from the members' own records, and the series may have further members that aren't given here. A pair of members is compared in the methods that have both. The methods disagree on it if two put it in opposite orders, each by more than any stated margin, and it's otherwise too close to tell if one is within that margin. Signs are counted likewise. A percentage is null where the mean size is within the margin. Agreement between methods doesn't show that they're right.", "quantities": [{"quantity": "the whole precursor's adsorption energy on the full layer, in eV", "methods_and_checks": ["Plane-wave PAW DFT on slabs in the DFT code. Learned potentials proposed the structures, r²SCAN+rVV10 converged them, and any other method is a single point on those. Energies have no zero-point terms. Each member has the fastest of its searched reactions, by transition-state theory at 250 °C and 10 Pa, so the sort can change along the series. A product can fall back until its by-product leaves, or until a further step uses it up, which is assumed to take a second. An H atom that splits off an arriving molecule on a metal is assumed not to return. The layer is one packing in a small periodic cell, on an ideal slab, and a missing molecule repeats in every cell. A real layer has a range of gaps, and boundaries and dirt, and can spread aside to make room. A co-reactant can also change it, as by hydrolysing a silane's remaining ligands. So these numbers don't say whether a real film grows. No barrier in a layer has been checked against a measurement. Forty cases on layers were searched again, from another seed and with twice the effort. In r²SCAN+rVV10, 76 bound states moved by 0.06 eV on average (5% of the binding), and three were lower by 0.2 to 0.9 eV. 126 reactions' tops moved by 0.15 eV (13% of their mean distance from the gas's level): 12 were lower by 0.2 to 1.3 eV, and 14 higher by 0.2 to 1.0. So the fastest rate at 250 °C moved over a hundredfold on 17 of 75 faces. Both searches share their potentials and their rules for sites, and can miss the same path. These are calculated steps on ideal slabs, and no forecast of whether or where a film grows, even where the methods agree. A rule that we built on such steps called 22 of 50 published cases of selective deposition rightly (44%), where always saying “no selectivity” gets 25."], "members": [{"member": "AcOH [acetic acid]", "r²SCAN+rVV10": -0.39, "rev-vdW-DF2": -0.31}, {"member": "BuCCH [1-hexyne]", "r²SCAN+rVV10": -0.46, "rev-vdW-DF2": -0.33, "optB88-vdW": -0.59}, {"member": "BuNH₂ [butylamine]", "r²SCAN+rVV10": -0.34, "rev-vdW-DF2": -0.27, "optB88-vdW": -0.45}, {"member": "BuSH [butanethiol]", "r²SCAN+rVV10": -0.31, "rev-vdW-DF2": -0.27, "optB88-vdW": -0.43}, {"member": "CF₃COOH [trifluoroacetic acid]", "r²SCAN+rVV10": -0.52, "rev-vdW-DF2": 0.05, "optB88-vdW": -0.08}, {"member": "C₆H₆ [benzene]", "rev-vdW-DF2": -0.43, "optB88-vdW": -0.63}, {"member": "EtI [iodoethane]", "r²SCAN+rVV10": -0.46, "rev-vdW-DF2": -0.37, "optB88-vdW": -0.54}, {"member": "EtSH [ethanethiol]", "r²SCAN+rVV10": -0.36, "rev-vdW-DF2": -0.26, "optB88-vdW": -0.44}, {"member": "IMe [1,3-dimethylimidazol-2-ylidene]", "rev-vdW-DF2": -0.45, "optB88-vdW": -0.69}, {"member": "MeSH [methanethiol]", "r²SCAN+rVV10": -0.44, "rev-vdW-DF2": -0.34, "optB88-vdW": -0.52}, {"member": "MeSO₃H [methanesulfonic acid]", "r²SCAN+rVV10": -0.37, "rev-vdW-DF2": -0.29, "optB88-vdW": -0.47}, {"member": "NMe₃ [trimethylamine]", "r²SCAN+rVV10": -0.5, "rev-vdW-DF2": -0.4, "optB88-vdW": -0.58}, {"member": "OctSH [1-octanethiol]", "r²SCAN+rVV10": -0.3, "rev-vdW-DF2": -0.25, "optB88-vdW": -0.41}, {"member": "PhNMe₂ [N,N-dimethylaniline]", "rev-vdW-DF2": -0.35, "optB88-vdW": -0.61}, {"member": "PhSH [benzenethiol]", "r²SCAN+rVV10": -0.52, "rev-vdW-DF2": -0.4, "optB88-vdW": -0.58}, {"member": "Si(nPr)(OMe)₃ [trimethoxy(propyl)silane]", "r²SCAN+rVV10": -0.63, "rev-vdW-DF2": -0.56, "optB88-vdW": -0.81}, {"member": "Si(nPr)Cl₃ [trichloro(propyl)silane]", "r²SCAN+rVV10": -3.51, "rev-vdW-DF2": -2.93, "optB88-vdW": -2.66}, {"member": "SiMe₂(nBu)(NMe₂) [butyl(dimethylamino)dimethylsilane]", "note": "It binds more strongly beyond a barrier to its entry.", "r²SCAN+rVV10": -0.57, "optB88-vdW": -0.73}, {"member": "SiMe₂(nOct)(NMe₂) [(dimethylamino)dimethyl(octyl)silane]", "note": "It binds more strongly beyond a barrier to its entry.", "r²SCAN+rVV10": -0.67, "rev-vdW-DF2": -0.56, "optB88-vdW": -0.84}, {"member": "SiPh(OMe)₃ [trimethoxy(phenyl)silane]", "r²SCAN+rVV10": -0.81, "rev-vdW-DF2": -0.62, "optB88-vdW": -0.86}, {"member": "benzaldehyde", "r²SCAN+rVV10": -0.68, "rev-vdW-DF2": -0.37, "optB88-vdW": -0.5}, {"member": "benzotriazole", "r²SCAN+rVV10": -0.62, "rev-vdW-DF2": -0.44, "optB88-vdW": -0.65}, {"member": "butanal", "r²SCAN+rVV10": -0.4, "rev-vdW-DF2": -0.27, "optB88-vdW": -0.52}, {"member": "iPrOH [isopropanol]", "note": "It binds more strongly beyond a barrier to its entry.", "r²SCAN+rVV10": -0.46, "rev-vdW-DF2": -0.33, "optB88-vdW": -0.59}, {"member": "pyrrole", "r²SCAN+rVV10": -0.68, "optB88-vdW": -0.8}, {"member": "thiophene", "r²SCAN+rVV10": -0.61, "rev-vdW-DF2": -0.49, "optB88-vdW": -0.7}, {"member": "triazole [1,2,4-triazole]", "r²SCAN+rVV10": -0.79, "rev-vdW-DF2": -0.66, "optB88-vdW": -0.85}]}, {"quantity": "the energy of the fastest reaction's top on the full layer, from the reactants, in eV"}, {"quantity": "the whole precursor's adsorption energy on the layer with one molecule missing, in eV", "methods_and_checks": ["Plane-wave PAW DFT on slabs in the DFT code. Learned potentials proposed the structures, r²SCAN+rVV10 converged them, and any other method is a single point on those. Energies have no zero-point terms. Each member has the fastest of its searched reactions, by transition-state theory at 250 °C and 10 Pa, so the sort can change along the series. A product can fall back until its by-product leaves, or until a further step uses it up, which is assumed to take a second. An H atom that splits off an arriving molecule on a metal is assumed not to return. The layer is one packing in a small periodic cell, on an ideal slab, and a missing molecule repeats in every cell. A real layer has a range of gaps, and boundaries and dirt, and can spread aside to make room. A co-reactant can also change it, as by hydrolysing a silane's remaining ligands. So these numbers don't say whether a real film grows. No barrier in a layer has been checked against a measurement. Forty cases on layers were searched again, from another seed and with twice the effort. In r²SCAN+rVV10, 76 bound states moved by 0.06 eV on average (5% of the binding), and three were lower by 0.2 to 0.9 eV. 126 reactions' tops moved by 0.15 eV (13% of their mean distance from the gas's level): 12 were lower by 0.2 to 1.3 eV, and 14 higher by 0.2 to 1.0. So the fastest rate at 250 °C moved over a hundredfold on 17 of 75 faces. Both searches share their potentials and their rules for sites, and can miss the same path. These are calculated steps on ideal slabs, and no forecast of whether or where a film grows, even where the methods agree. A rule that we built on such steps called 22 of 50 published cases of selective deposition rightly (44%), where always saying “no selectivity” gets 25."], "members": [{"member": "AcOH [acetic acid]", "r²SCAN+rVV10": -0.37, "rev-vdW-DF2": -0.31, "optB88-vdW": -0.46}, {"member": "BuCCH [1-hexyne]", "rev-vdW-DF2": -0.34, "optB88-vdW": -0.61}, {"member": "BuNH₂ [butylamine]", "note": "It binds more strongly beyond a barrier to its entry.", "r²SCAN+rVV10": -0.4, "rev-vdW-DF2": -0.35, "optB88-vdW": -0.59}, {"member": "BuSH [butanethiol]", "note": "It binds more strongly beyond a barrier to its entry.", "rev-vdW-DF2": -0.45, "optB88-vdW": -0.72}, {"member": "CF₃COOH [trifluoroacetic acid]", "r²SCAN+rVV10": -1.47, "rev-vdW-DF2": -1.03, "optB88-vdW": -0.99}, {"member": "C₆H₆ [benzene]", "r²SCAN+rVV10": -2.82, "rev-vdW-DF2": -2.38, "optB88-vdW": -2.4}, {"member": "EtI [iodoethane]", "r²SCAN+rVV10": -0.65, "rev-vdW-DF2": -0.49, "optB88-vdW": -0.67}, {"member": "EtSH [ethanethiol]", "r²SCAN+rVV10": -0.49, "rev-vdW-DF2": -0.22, "optB88-vdW": -0.41}, {"member": "IMe [1,3-dimethylimidazol-2-ylidene]", "r²SCAN+rVV10": -4.54, "rev-vdW-DF2": -3.78, "optB88-vdW": -3.54}, {"member": "MeSH [methanethiol]", "r²SCAN+rVV10": -0.46, "rev-vdW-DF2": -0.37}, {"member": "MeSO₃H [methanesulfonic acid]", "r²SCAN+rVV10": -0.41, "rev-vdW-DF2": -0.31, "optB88-vdW": -0.53}, {"member": "NMe₃ [trimethylamine]", "r²SCAN+rVV10": -0.65, "optB88-vdW": -0.7}, {"member": "OctSH [1-octanethiol]", "r²SCAN+rVV10": -0.34, "rev-vdW-DF2": -0.19, "optB88-vdW": -0.39}, {"member": "PhNMe₂ [N,N-dimethylaniline]", "r²SCAN+rVV10": -5.28, "rev-vdW-DF2": -4.72, "optB88-vdW": -4.51}, {"member": "PhSH [benzenethiol]", "r²SCAN+rVV10": -5.5, "rev-vdW-DF2": -4.85, "optB88-vdW": -4.57}, {"member": "Si(nPr)(OMe)₃ [trimethoxy(propyl)silane]", "r²SCAN+rVV10": -0.8, "rev-vdW-DF2": -0.62, "optB88-vdW": -0.9}, {"member": "Si(nPr)Cl₃ [trichloro(propyl)silane]", "r²SCAN+rVV10": -5.52, "rev-vdW-DF2": -4.89, "optB88-vdW": -4.59}, {"member": "SiMe₂(nBu)(NMe₂) [butyl(dimethylamino)dimethylsilane]", "r²SCAN+rVV10": -0.6, "rev-vdW-DF2": -0.49, "optB88-vdW": -0.75}, {"member": "SiMe₂(nOct)(NMe₂) [(dimethylamino)dimethyl(octyl)silane]", "r²SCAN+rVV10": -0.64, "optB88-vdW": -0.72}, {"member": "SiPh(OMe)₃ [trimethoxy(phenyl)silane]", "r²SCAN+rVV10": -5.23, "rev-vdW-DF2": -4.59, "optB88-vdW": -4.31}, {"member": "benzaldehyde", "r²SCAN+rVV10": -5.4, "rev-vdW-DF2": -4.74, "optB88-vdW": -4.43}, {"member": "benzotriazole", "r²SCAN+rVV10": -0.56, "rev-vdW-DF2": -0.4, "optB88-vdW": -0.56}, {"member": "butanal", "r²SCAN+rVV10": -0.83, "rev-vdW-DF2": -0.56, "optB88-vdW": -0.81}, {"member": "iPrOH [isopropanol]", "note": "It binds more strongly beyond a barrier to its entry.", "r²SCAN+rVV10": -0.45, "rev-vdW-DF2": -0.26, "optB88-vdW": -0.52}, {"member": "pyrrole", "r²SCAN+rVV10": -0.93, "rev-vdW-DF2": -0.74, "optB88-vdW": -1.0}, {"member": "thiophene", "r²SCAN+rVV10": -0.62, "rev-vdW-DF2": -0.46, "optB88-vdW": -0.67}, {"member": "triazole [1,2,4-triazole]", "r²SCAN+rVV10": -5.17, "rev-vdW-DF2": -4.53, "optB88-vdW": -4.31}]}, {"quantity": "the energy of the fastest reaction's top on the layer with one molecule missing, from the reactants, in eV"}]}